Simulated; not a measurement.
{"step": "C–H → H in one of that atom's back bonds, in a cell of charge −1", "site": "a dangling bond on C, backed by three C (a C on a Si site of the top layer)", "place": "0.9 Å into the 4H-SiC from interface 1, the Si face, (0001), of 4H-SiC under SiO₂", "stack": "SiO₂ on the polar faces of 4H-SiC (model 4)", "series": ["H that leaves one passivated site, to end in a back bond (at H183, a dangling bond on C, backed by three C (a C on a Si site of the top layer)) in a stack of SiO₂ on the polar faces of 4H-SiC (model 4), by the charge"], "model": "The clean cell has 280 atoms and is 11.1 × 11.1 Å in the plane. It repeats 15 Å of 4H-SiC and 11 Å of amorphous SiO₂, with no vacuum. In the plane the 4H-SiC has r²SCAN's lattice constant (a = 3.078 Å). The film is one small, fully bonded network of about 2.3 g/cm³, which stands in for the glass. Interface 1 has 11 Si–O bonds to the film, with one C adatom on a hollow between three Si (the H3 site) and one C atom on a Si site of the top plane. Interface 2 has six C–Si and three C–O bonds to the film. The cell is one of 48 networks that were annealed by switching bonds under a model of springs, with eight H atoms on chosen sorts of site. The learned potential PET-MAD relaxed the lowest, and r²SCAN chose among eight for a low energy, a clean gap, a small field in the channel and a usual density. The cell was aged until 47 anneals and pushes with PET-MAD proposed nothing that r²SCAN put 0.01 eV lower. r²SCAN then relaxed its atoms and its period. A real interface has many local structures, and this is only one.", "method": "Plane-wave PAW DFT, with waves that fade out about a cutoff of 510 eV and end at 561, the one k-point (¼, ¼, ¼) and 0.01 eV of Gaussian smearing. A model of springs sketched routes for this step, with its possible partners and the sides from which they meet. PET-MAD and another learned potential followed those, and proposed 3 routes. The meta-GGA r²SCAN took a single point at each one's top, and relaxed the ends of each, with all atoms free in a fixed lattice.", "no_result": "No barrier could be calculated, as no route that was tried had both two stable ends and a converged band.", "each_route_in_r²SCAN": ["Its end relaxed to the start's bonds, or most of the way.", "Its end relaxed to the start's bonds, or most of the way.", "Its end relaxed to the start's bonds, or most of the way."], "what_one_route's_ends_relaxed_to_in_r²SCAN": {"start": [{"atom": "H281", "bonds_angstrom": {"C169": 1.093}}, {"atom": "C169", "bonds_angstrom": {"H281": 1.093, "C152": 1.647, "C153": 1.649, "C155": 1.655}, "bond_angles_degrees": [105.2, 105.3, 105.8, 113.1, 113.2, 113.2]}, {"atom": "C153", "bonds_angstrom": {"C169": 1.649, "Si138": 1.904, "Si170": 1.909, "Si167": 1.929}, "bond_angles_degrees": [103.1, 104.0, 106.9, 111.4, 114.7, 115.8]}], "end": [{"atom": "H281", "bonds_angstrom": {"C169": 1.093}}, {"atom": "C169", "bonds_angstrom": {"H281": 1.093, "C152": 1.647, "C153": 1.649, "C155": 1.655}, "bond_angles_degrees": [105.2, 105.3, 105.8, 113.1, 113.2, 113.2]}, {"atom": "C153", "bonds_angstrom": {"C169": 1.649, "Si138": 1.904, "Si170": 1.909, "Si167": 1.929}, "bond_angles_degrees": [103.1, 104.0, 106.8, 111.4, 114.7, 115.8]}]}, "run_times": ["r²SCAN relaxation (280 atoms): 35 s on 16 vCPUs (AMD EPYC).", "r²SCAN single point with a search for lower states in the DFT code (280 atoms): 129 s on 16 vCPUs (AMD EPYC).", "sketches of the reaction's routes from a model of springs, 2 runs: 4 to 6 s each on 2 vCPUs (AMD EPYC, Intel Xeon).", "searches for saddles and their ends with a learned potential, and not DFT, 2 runs (280 atoms): 22 to 26 s each on one shared H100.", "search of the reaction's routes with the learned potential PET-MAD, 2 runs (280 atoms): 1,100 to 1,529 s each on 16 vCPUs (AMD EPYC).", "r²SCAN single point, 3 runs (280 atoms): 99 to 490 s each on 16 vCPUs (AMD EPYC, Intel Xeon).", "r²SCAN relaxation of a reaction's end in the DFT code, 6 runs (280 atoms): 136 to 1,193 s each on 16 vCPUs (AMD EPYC, Intel Xeon)."]}